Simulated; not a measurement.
{"material": "P-62m CaAgAs(0001) on I4₁/amd CaCrO₄(100)", "family": "junctions of semiconductors and insulators", "design": {"substrate": "CaCrO4", "film": "CaAgAs", "fit": 1}, "method": "One abrupt interface between two stoichiometric slabs in vacuum, at 0 K, with the film strained to the substrate. Indices are on the axes of each space group's standard setting. Each crystal was relaxed beforehand in r²SCAN+rVV10 in VASP. The learned potential PET-MAD ranked its faces and endings, and with D3 chose the arrangement, and but for magnetic metals and some other magnets set the film's thinning and inner displacements and each slab's far face, which DFT holds as they are. r²SCAN+rVV10 in our DFT code (PAW, 480 eV, dipole correction) relaxed up to 6 Å on each side of the interface, and the same atoms of each slab alone, for up to three pairs of endings. The values are those of the pair with the highest work of separation less the cost of its two cuts, which is the potential's less what the bare slabs gain in DFT. Band edges are those of the unstrained bulk crystals in HSE06, plus any spin–orbit shift, lined up by the atoms' potentials in each slab's middle, and followed to the interface along any field there. The spin–orbit shifts of CaAgAs are HSE06's own, on that build. They're how far the whole zone's edges move, against the mean potential, when the coupling is turned on.", "check_against_measurements": {"summary": "The valence offsets were compared with published measurements on 103 pairs, whatever face was measured, and the conduction offsets on 40, many of them derived from measured gaps. They were 0.91 and 0.93 eV off (root mean square). Half of the valence offsets were within 0.38 eV, but 19 missed by over 1 eV, and the worst by 3.9 eV. Sorted afterwards, those with a face that is said to be made neutral by a partly filled plane, or with a warning of a field, did no better than predicting no change, and those with a gap of over 6 eV were about 1.2 eV off. The work and the dipole are unchecked. About a fifth of the library was added after this comparison: most of its magnets, ordered alloys and semimetals, every crystal of over 24 atoms, and those with Pr, Nd or a noble gas.", "properties": {"valence offset": {"bar": "missed, with a mean error in a change of 0.92 eV, against a bar of 0.35 and 1.76 for predicting no change", "least_change_taken_as_resolved": "0.95 eV"}, "conduction offset": {"bar": "missed, with a mean error in a change of 0.70 eV, against a bar of 0.35 and 1.42 for predicting no change", "least_change_taken_as_resolved": "0.95 eV"}}}, "known_limit": "Our DFT code often warns that a k-mesh, which is shifted off Γ, lacks the crystal's symmetry. For 107 bulk crystals with that warning, the HSE06 gaps were within 0.1 eV of VASP's. Its effect on the slabs is untested.", "warnings": ["Nothing tests how far the two crystals would react in time, or whether this interface could be grown. Other faces, endings or oxygen contents can give very different values."], "caution": "Some of these results are doubtful; see the notes after them.", "substrate": {"formula": "CaCrO4", "space_group": "I4_1/amd", "lattice_lengths_A": [7.217, 7.217, 6.256], "face": "(100)", "cells_in_the_ending": 1, "outer_planes_before_relaxing": "O₂, Ca₂Cr₂O₄ at 1.3 Å, O₂ at 2.6 Å", "on_the_relaxed_bare_face": "each element's outermost atom lies at a depth of 0.0 Å for O, 1.2 Å for Cr and 1.3 Å for Ca", "hse06_gap_eV": 3.56, "r2scan_rvv10_gap_without_spin_orbit_coupling_eV": 2.47, "spin_orbit_coupling_included": false, "bare_ionisation_energy_eV": 8.56, "bare_electron_affinity_eV": 5.0}, "film": {"formula": "CaAgAs", "space_group": "P-62m", "lattice_lengths_A": [7.18, 7.18, 4.264], "face": "(0001)", "cells_in_the_ending": 2, "outer_planes_before_relaxing": "Ca₃As, Ag₆As₄ at 2.1 Å", "on_the_relaxed_bare_face": "each element's outermost atom lies at a depth of 0.0 Å for As, 0.3 Å for Ca and 2.2 Å for Ag", "note": "The lattice lengths are the unstrained crystal's, and the bare levels the strained film's.", "hse06_gap_eV": 0.06, "r2scan_rvv10_gap_without_spin_orbit_coupling_eV": 0.1, "spin_orbit_coupling_included": true, "bare_ionisation_energy_eV": 2.38, "bare_electron_affinity_eV": 2.32}, "fit": "2 cells of CaAgAs(0001) on 2 of CaCrO₄(100), with [11-20] along [010], in 90.3 Å² and 228 atoms; the film is strained by +0.6% and +0.5% in the plane and −0.2% along its normal", "values": {"valence_offset_eV": 3.66, "conduction_offset_eV": 0.16, "work_of_separation_J_per_m2": 1.1, "shortest_distance_across_A": 2.24, "interface_dipole_eV": -2.52, "alignment": "a broken gap (type III), with the lower conduction edge in CaCrO₄ and the higher valence edge in CaAgAs"}, "standard_errors": {"valence_offset_eV": 0.2, "conduction_offset_eV": 0.2, "interface_dipole_eV": 0.2}, "definitions": {"valence_offset_eV": "The film's valence edge less the substrate's.", "conduction_offset_eV": "The film's conduction edge less the substrate's.", "work_of_separation_J_per_m2": "The energy to part the interface into two relaxed slabs, with the film still strained.", "shortest_distance_across_A": "The shortest distance between an atom of the substrate and one of the film.", "interface_dipole_eV": "How far joining raises the film's levels against the substrate's, from where a common vacuum level puts them.", "standard_errors": "Rough allowances for tied endings, a field in a slab, charge in r²SCAN's bands or a semimetal's gap on the k-mesh. They aren't statistical, and leave out the method's own error."}, "search": ["the learned potential PET-MAD, with D3's dispersion, relaxed 32 placings, and has a work of separation of 1.23 J/m² for this one", "CaCrO₄ ends, before relaxing and in one cell of its face, in O₂, Ca₂Cr₂O₄ at 1.3 Å, O₂ at 2.6 Å", "CaAgAs(0001) is made neutral by a partly filled outer plane, and ends, before relaxing and in 2 cells of its face, in Ca₃As, Ag₆As₄ at 2.1 Å"], "other_endings": [], "bonding": "shortest distance across 2.24 Å (Ca–O, the film's atom first); contacts within 1.17 times their covalent radii and 0.7 Å of both atoms' shortest: Ca–O 8.9 per nm² at 2.24–2.62 Å, As–Ca 1.1 per nm² at 3.13 Å", "structure": {"cell_A": [[0.0, 7.217, 0.0], [-12.512, 0.0, 0.0], [0.0, 0.0, 57.6]], "symbols": "O O Ca Ca Cr Cr O O O O O O O O Ca Ca Cr Cr O O O O O O O O Ca Ca Cr Cr O O O O O O O O Ca Ca Cr Cr O O O O O O O O Ca Ca Cr Cr O O O O O O O O Ca Ca Cr Cr O O O O O O O O Ca Ca Cr Cr O O O O O O O O Ca Ca Cr Cr O O O O O O O O Ca Ca Cr Cr O O O O O O O O Ca Ca Cr Cr O O O O O O Ca Ca As Ca Ag Ag Ag As As Ag Ag Ag As As Ca Ca Ca As Ca Ca Ca As Ag Ag Ag As As Ag Ag Ag As As Ca Ca Ca As Ca Ca Ca As Ag Ag Ag As As Ag Ag Ag As As Ca Ca Ca As Ca Ca Ca As Ag Ag Ag As As Ag Ag Ag As As Ca Ca Ca As Ca Ca Ca As Ag Ag Ag As As Ag Ag Ag As As Ca Ca Ca As Ca Ca Ca As Ag Ag Ag As As Ag Ag Ag As As Ca Ca Ca As", "substrate_atoms": 120, "positions_from_the_learned_potential_A": [[-4.13, 7.2, 6.82], [-3.68, 3.6, 6.82], [-1.62, 3.6, 8.17], [-6.2, 7.21, 8.17], [-3.1, 7.21, 8.05], [-4.72, 3.6, 8.05], [-2.08, 5.91, 8.01], [-5.74, 4.9, 8.01], [-2.08, 1.29, 8.0], [-5.74, 2.3, 8.0], [-3.75, 3.59, 9.39], [-4.07, 7.21, 9.39], [-1.01, 3.6, 10.4], [-0.55, 0.0, 10.4], [-4.68, 7.22, 11.68], [-3.14, 3.61, 11.68], [-6.26, 3.61, 11.7], [-1.56, 7.22, 11.7], [-5.27, 2.31, 11.71], [-2.55, 1.3, 11.7], [-5.27, 4.91, 11.7], [-2.55, 5.91, 11.7], [-0.55, 7.22, 12.99], [-1.01, 3.61, 12.99], [-4.14, 0.0, 13.98], [-3.68, 3.61, 13.98], [-1.56, 3.61, 15.29], [-6.26, 0.0, 15.29], [-3.13, 0.0, 15.29], [-4.69, 3.61, 15.29], [-2.12, 5.91, 15.29], [-5.7, 4.92, 15.29], [-2.12, 1.31, 15.29], [-5.7, 2.3, 15.29], [-3.68, 3.61, 16.6], [-4.14, 0.0, 16.6], [-1.01, 3.61, 17.59], [-0.55, 0.0, 17.59], [-4.69, 7.22, 18.83], [-3.15, 3.61, 18.85], [-6.26, 3.61, 18.89], [-1.57, 0.02, 18.87], [-5.27, 2.31, 18.89], [-2.57, 1.31, 18.85], [-5.27, 4.9, 18.9], [-2.55, 5.92, 18.91], [-0.58, 0.07, 20.19], [-1.02, 3.57, 20.19], [-4.07, 0.02, 21.17], [-3.77, 3.6, 21.26], [-1.6, 3.61, 22.35], [-6.26, 7.17, 22.41], [-3.08, 7.17, 22.47], [-4.7, 3.57, 22.61], [-2.01, 5.91, 22.47], [-5.78, 4.84, 22.84], [-2.17, 1.32, 22.77], [-5.59, 2.19, 22.9], [-3.59, 3.68, 23.93], [-4.15, 7.02, 23.78], [-10.39, 7.2, 6.82], [-9.94, 3.6, 6.82], [-7.87, 3.6, 8.17], [-12.46, 7.21, 8.17], [-9.36, 7.21, 8.05], [-10.97, 3.6, 8.05], [-8.34, 5.91, 8.01], [-12.0, 4.9, 8.01], [-8.34, 1.29, 8.0], [-11.99, 2.3, 8.0], [-10.01, 3.59, 9.39], [-10.32, 7.21, 9.39], [-7.26, 3.6, 10.4], [-6.81, 0.0, 10.4], [-10.93, 7.22, 11.68], [-9.4, 3.61, 11.68], [-0.01, 3.61, 11.7], [-7.81, 7.22, 11.7], [-11.52, 2.31, 11.71], [-8.81, 1.3, 11.7], [-11.52, 4.91, 11.7], [-8.8, 5.91, 11.7], [-6.81, 7.22, 12.99], [-7.27, 3.61, 12.99], [-10.39, 0.0, 13.98], [-9.94, 3.61, 13.98], [-7.82, 3.61, 15.29], [0.0, 0.0, 15.29], [-9.38, 0.0, 15.29], [-10.95, 3.61, 15.29], [-8.37, 5.91, 15.29], [-11.96, 4.92, 15.29], [-8.37, 1.31, 15.29], [-11.96, 2.3, 15.29], [-9.94, 3.61, 16.6], [-10.39, 0.0, 16.6], [-7.27, 3.61, 17.59], [-6.81, 0.0, 17.59], [-10.95, 0.0, 18.81], [-9.4, 3.61, 18.84], [-0.01, 3.6, 18.88], [-7.81, 7.21, 18.88], [-11.52, 2.31, 18.88], [-8.8, 1.3, 18.9], [-11.54, 4.91, 18.92], [-8.81, 5.91, 18.9], [-6.8, 7.2, 20.19], [-7.25, 3.6, 20.22], [-10.39, 0.05, 21.13], [-10.05, 3.58, 21.21], [-7.87, 3.59, 22.38], [-12.48, 0.04, 22.36], [-9.39, 0.02, 22.43], [-10.97, 3.62, 22.55], [-8.44, 5.89, 22.47], [-11.96, 4.93, 22.62], [-8.36, 1.3, 22.46], [-12.01, 2.34, 22.65], [-9.88, 3.68, 23.79], [-10.44, 7.19, 23.71], [-0.95, 6.11, 50.36], [-10.9, 2.02, 50.37], [-0.95, 3.24, 50.78], [-3.51, 2.02, 50.37], [-0.95, 1.57, 48.52], [-11.87, 4.25, 48.47], [-8.81, 0.71, 48.3], [-9.28, 3.36, 48.52], [-11.35, 6.97, 48.59], [-7.2, 5.03, 48.41], [-5.6, 0.71, 48.3], [-2.54, 4.25, 48.47], [-3.06, 6.97, 48.59], [-5.14, 3.36, 48.51], [-0.95, 6.38, 46.41], [-9.82, 5.44, 46.42], [-10.9, 1.89, 46.37], [-0.95, 3.38, 46.39], [-7.21, 2.73, 46.38], [-3.52, 1.89, 46.37], [-4.59, 5.44, 46.42], [-7.21, 6.9, 46.49], [-0.93, 1.55, 44.29], [-11.94, 4.25, 44.29], [-8.74, 0.66, 44.29], [-9.29, 3.36, 44.29], [-11.37, 6.96, 44.29], [-7.19, 5.16, 44.29], [-5.68, 0.64, 44.29], [-2.48, 4.27, 44.29], [-3.04, 6.97, 44.29], [-5.11, 3.36, 44.29], [-0.94, 6.35, 42.16], [-9.81, 5.47, 42.16], [-10.85, 1.87, 42.16], [-0.95, 3.35, 42.16], [-7.2, 2.74, 42.16], [-3.56, 1.86, 42.16], [-4.6, 5.48, 42.16], [-7.21, 6.96, 42.16], [-0.93, 1.55, 40.03], [-11.94, 4.25, 40.03], [-8.74, 0.66, 40.03], [-9.29, 3.36, 40.03], [-11.37, 6.96, 40.03], [-7.19, 5.16, 40.03], [-5.68, 0.64, 40.03], [-2.48, 4.27, 40.03], [-3.04, 6.97, 40.03], [-5.11, 3.36, 40.03], [-0.94, 6.35, 37.91], [-9.81, 5.47, 37.91], [-10.85, 1.87, 37.91], [-0.95, 3.35, 37.91], [-7.2, 2.74, 37.91], [-3.56, 1.86, 37.91], [-4.6, 5.48, 37.91], [-7.21, 6.96, 37.91], [-0.93, 1.55, 35.78], [-11.94, 4.25, 35.78], [-8.74, 0.66, 35.78], [-9.29, 3.36, 35.78], [-11.37, 6.96, 35.78], [-7.19, 5.16, 35.78], [-5.68, 0.64, 35.78], [-2.48, 4.27, 35.78], [-3.04, 6.97, 35.78], [-5.11, 3.36, 35.78], [-0.94, 6.35, 33.65], [-9.81, 5.47, 33.65], [-10.85, 1.87, 33.65], [-0.95, 3.35, 33.65], [-7.2, 2.74, 33.65], [-3.56, 1.86, 33.65], [-4.6, 5.48, 33.65], [-7.21, 6.96, 33.65], [-0.93, 1.55, 31.53], [-11.94, 4.25, 31.53], [-8.74, 0.66, 31.53], [-9.29, 3.36, 31.53], [-11.37, 6.96, 31.53], [-7.19, 5.16, 31.53], [-5.68, 0.64, 31.53], [-2.48, 4.27, 31.53], [-3.04, 6.97, 31.53], [-5.11, 3.36, 31.53], [-0.95, 6.35, 29.41], [-9.73, 5.55, 29.39], [-10.84, 1.85, 29.36], [-0.97, 3.31, 29.32], [-7.24, 2.71, 29.35], [-3.59, 1.82, 29.38], [-4.67, 5.47, 29.4], [-7.18, 6.97, 29.48], [-0.98, 1.4, 27.39], [-11.85, 4.36, 27.53], [-9.0, 0.95, 26.8], [-9.36, 3.44, 27.37], [-11.42, 7.0, 27.29], [-7.21, 4.96, 27.09], [-5.71, 0.58, 27.36], [-2.6, 4.31, 27.48], [-3.06, 6.96, 27.23], [-5.11, 3.3, 27.31], [-9.83, 5.52, 25.21], [-4.09, 1.69, 25.02], [-4.7, 5.36, 25.18], [-7.19, 6.96, 25.42]], "relaxed_positions_A": [[-4.13, 7.2, 6.82], [-3.68, 3.6, 6.82], [-1.62, 3.6, 8.17], [-6.2, 7.21, 8.17], [-3.1, 7.21, 8.05], [-4.72, 3.6, 8.05], [-2.08, 5.91, 8.01], [-5.74, 4.9, 8.01], [-2.08, 1.29, 8.0], [-5.74, 2.3, 8.0], [-3.75, 3.59, 9.39], [-4.07, 7.21, 9.39], [-1.01, 3.6, 10.4], [-0.55, 0.0, 10.4], [-4.68, 7.22, 11.68], [-3.14, 3.61, 11.68], [-6.26, 3.61, 11.7], [-1.56, 7.22, 11.7], [-5.27, 2.31, 11.71], [-2.55, 1.3, 11.7], [-5.27, 4.91, 11.7], [-2.55, 5.91, 11.7], [-0.55, 7.22, 12.99], [-1.01, 3.61, 12.99], [-4.14, 0.0, 13.98], [-3.68, 3.61, 13.98], [-1.56, 3.61, 15.29], [-6.26, 0.0, 15.29], [-3.13, 0.0, 15.29], [-4.69, 3.61, 15.29], [-2.12, 5.91, 15.29], [-5.7, 4.92, 15.29], [-2.12, 1.31, 15.29], [-5.7, 2.3, 15.29], [-3.68, 3.61, 16.6], [-4.14, 0.0, 16.6], [-1.01, 3.61, 17.59], [-0.55, 0.0, 17.59], [-4.69, 7.22, 18.87], [-3.14, 3.62, 18.89], [-6.26, 3.61, 18.89], [-1.57, 0.02, 18.88], [-5.26, 2.31, 18.89], [-2.58, 1.31, 18.85], [-5.26, 4.9, 18.89], [-2.56, 5.92, 18.9], [-0.58, 0.07, 20.19], [-1.02, 3.58, 20.19], [-4.09, 0.03, 21.16], [-3.75, 3.61, 21.25], [-1.56, 3.63, 22.39], [-6.25, 7.15, 22.41], [-3.08, 7.18, 22.46], [-4.67, 3.57, 22.6], [-2.0, 5.93, 22.44], [-5.78, 4.83, 22.82], [-2.18, 1.34, 22.77], [-5.55, 2.18, 22.89], [-3.55, 3.7, 23.91], [-4.16, 7.0, 23.75], [-10.39, 7.2, 6.82], [-9.94, 3.6, 6.82], [-7.87, 3.6, 8.17], [-12.46, 7.21, 8.17], [-9.36, 7.21, 8.05], [-10.97, 3.6, 8.05], [-8.34, 5.91, 8.01], [-12.0, 4.9, 8.01], [-8.34, 1.29, 8.0], [-11.99, 2.3, 8.0], [-10.01, 3.59, 9.39], [-10.32, 7.21, 9.39], [-7.26, 3.6, 10.4], [-6.81, 0.0, 10.4], [-10.93, 7.22, 11.68], [-9.4, 3.61, 11.68], [-0.01, 3.61, 11.7], [-7.81, 7.22, 11.7], [-11.52, 2.31, 11.71], [-8.81, 1.3, 11.7], [-11.52, 4.91, 11.7], [-8.8, 5.91, 11.7], [-6.81, 7.22, 12.99], [-7.27, 3.61, 12.99], [-10.39, 0.0, 13.98], [-9.94, 3.61, 13.98], [-7.82, 3.61, 15.29], [0.0, 0.0, 15.29], [-9.38, 0.0, 15.29], [-10.95, 3.61, 15.29], [-8.37, 5.91, 15.29], [-11.96, 4.92, 15.29], [-8.37, 1.31, 15.29], [-11.96, 2.3, 15.29], [-9.94, 3.61, 16.6], [-10.39, 0.0, 16.6], [-7.27, 3.61, 17.59], [-6.81, 0.0, 17.59], [-10.96, 0.01, 18.86], [-9.4, 3.61, 18.89], [-0.01, 3.61, 18.89], [-7.82, 7.21, 18.88], [-11.51, 2.31, 18.88], [-8.81, 1.3, 18.89], [-11.53, 4.91, 18.91], [-8.82, 5.91, 18.88], [-6.81, 7.19, 20.18], [-7.25, 3.6, 20.22], [-10.38, 0.04, 21.13], [-10.02, 3.57, 21.21], [-7.86, 3.55, 22.42], [-12.46, 0.04, 22.41], [-9.38, 0.02, 22.43], [-10.96, 3.61, 22.55], [-8.45, 5.87, 22.52], [-11.95, 4.94, 22.64], [-8.32, 1.28, 22.44], [-12.02, 2.34, 22.63], [-9.87, 3.64, 23.8], [-10.44, 7.24, 23.71], [-0.98, 6.1, 50.29], [-10.93, 2.01, 50.3], [-0.98, 3.23, 50.7], [-3.54, 2.01, 50.3], [-0.97, 1.56, 48.44], [-11.9, 4.23, 48.39], [-8.83, 0.7, 48.23], [-9.3, 3.35, 48.44], [-11.37, 6.95, 48.52], [-7.23, 5.02, 48.33], [-5.63, 0.7, 48.22], [-2.57, 4.24, 48.39], [-3.09, 6.95, 48.52], [-5.16, 3.35, 48.44], [-0.98, 6.36, 46.33], [-9.85, 5.43, 46.34], [-10.92, 1.88, 46.3], [-0.98, 3.37, 46.31], [-7.23, 2.72, 46.31], [-3.54, 1.87, 46.29], [-4.62, 5.43, 46.35], [-7.23, 6.89, 46.41], [-0.96, 1.54, 44.21], [-11.96, 4.24, 44.21], [-8.77, 0.65, 44.21], [-9.32, 3.35, 44.21], [-11.4, 6.95, 44.21], [-7.22, 5.14, 44.21], [-5.71, 0.63, 44.21], [-2.51, 4.26, 44.21], [-3.06, 6.96, 44.21], [-5.14, 3.34, 44.21], [-0.97, 6.34, 42.09], [-9.84, 5.46, 42.08], [-10.88, 1.85, 42.08], [-0.98, 3.34, 42.08], [-7.23, 2.73, 42.09], [-3.58, 1.85, 42.08], [-4.62, 5.46, 42.08], [-7.24, 6.95, 42.08], [-0.96, 1.54, 39.96], [-11.96, 4.24, 39.96], [-8.77, 0.65, 39.96], [-9.32, 3.35, 39.96], [-11.4, 6.95, 39.96], [-7.22, 5.14, 39.96], [-5.71, 0.63, 39.96], [-2.51, 4.26, 39.96], [-3.06, 6.96, 39.96], [-5.14, 3.34, 39.96], [-0.97, 6.34, 37.83], [-9.84, 5.46, 37.83], [-10.88, 1.85, 37.83], [-0.98, 3.34, 37.83], [-7.23, 2.73, 37.83], [-3.58, 1.85, 37.83], [-4.62, 5.46, 37.83], [-7.24, 6.95, 37.83], [-0.96, 1.54, 35.7], [-11.96, 4.24, 35.7], [-8.77, 0.65, 35.7], [-9.32, 3.35, 35.7], [-11.4, 6.95, 35.7], [-7.22, 5.14, 35.7], [-5.71, 0.63, 35.7], [-2.51, 4.26, 35.7], [-3.06, 6.96, 35.7], [-5.14, 3.34, 35.7], [-0.97, 6.34, 33.58], [-9.84, 5.46, 33.58], [-10.88, 1.85, 33.58], [-0.98, 3.34, 33.58], [-7.23, 2.73, 33.58], [-3.58, 1.85, 33.58], [-4.62, 5.46, 33.58], [-7.24, 6.95, 33.58], [-0.96, 1.54, 31.45], [-11.96, 4.24, 31.45], [-8.77, 0.65, 31.45], [-9.32, 3.35, 31.45], [-11.4, 6.95, 31.45], [-7.22, 5.14, 31.45], [-5.71, 0.63, 31.45], [-2.51, 4.26, 31.45], [-3.06, 6.96, 31.45], [-5.14, 3.34, 31.45], [-0.97, 6.33, 29.32], [-9.8, 5.51, 29.32], [-10.89, 1.83, 29.28], [-0.98, 3.32, 29.28], [-7.26, 2.71, 29.3], [-3.56, 1.83, 29.32], [-4.67, 5.47, 29.33], [-7.25, 6.95, 29.36], [-0.98, 1.45, 27.3], [-11.87, 4.32, 27.4], [-8.96, 0.85, 26.91], [-9.36, 3.4, 27.29], [-11.44, 6.97, 27.19], [-7.27, 5.0, 27.13], [-5.67, 0.61, 27.34], [-2.6, 4.28, 27.38], [-3.05, 6.96, 27.18], [-5.14, 3.3, 27.27], [-9.81, 5.53, 25.12], [-4.04, 1.69, 24.97], [-4.7, 5.34, 25.15], [-7.16, 6.99, 25.4]], "largest_force_eV_per_A": 0.039}, "notes_on_the_results": {"warnings": ["CaAgAs's bare levels, and so the dipole, are those of its partly filled plane, and may be far from a real surface's. So may the line-up, where the crystals hardly bond.", "In r²SCAN's narrower gaps the two crystals' bands overlap, so charge that passes between them may make the offsets too small.", "The joined cell has rearranged, moving an atom of Ca in CaAgAs by 3.4 Å, and another search could end elsewhere.", "The comparison with measurements had no search of the whole zone, and took every spin–orbit shift from r²SCAN, so it doesn't test how the edges of CaAgAs are found here."]}, "run_times": ["structure search with the learned potential PET-MAD and D3 (228 atoms): 684 s on 16 vCPUs (AMD EPYC).", "r²SCAN+rVV10 potentials and edges of a bulk crystal in our DFT code, 2 runs (9 to 12 atoms): 6 s each on 16 vCPUs (AMD EPYC, Intel Xeon).", "HSE06 band edges of a bulk crystal in our DFT code, 2 runs (9 to 12 atoms): 11 to 12 s each on 16 vCPUs (AMD EPYC, Intel Xeon).", "r²SCAN+rVV10 relaxation of a slab in our DFT code, 3 runs (108 to 228 atoms): 120 to 1,753 s each on 16 vCPUs (AMD EPYC, Intel Xeon).", "r²SCAN+rVV10 single point of a slab in our DFT code, 3 runs (108 to 228 atoms): 56 to 1,290 s each on 16 vCPUs (AMD EPYC, Intel Xeon).", "HSE06 band edges of CaCrO₄, at listed points and over the zone, in our DFT code (12 atoms): 13 s on 16 vCPUs (AMD EPYC).", "HSE06 band edges of CaAgAs, at listed points and over the zone, in our DFT code (9 atoms): 65 s on 16 vCPUs (Intel Xeon).", "HSE06 band edges of CaAgAs over the zone, without and with spin–orbit coupling, each started from r²SCAN, in our DFT code (9 atoms): 1,268 s on 16 vCPUs (Intel Xeon)."]}